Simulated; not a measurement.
{"material": "P4/nmm BiOCl(001) on P6₃/mmc WS₂(0001)", "family": "junctions of semiconductors and insulators", "design": {"substrate": "WS2", "film": "BiOCl", "fit": 1}, "method": "One abrupt interface between two stoichiometric slabs in vacuum, at 0 K, with the film strained to the substrate. Indices are on the axes of each space group's standard setting. Each crystal was relaxed beforehand in r²SCAN+rVV10 in VASP. The learned potential PET-MAD ranked its faces and endings, and with D3 chose the arrangement, and but for magnetic metals and some other magnets set the film's thinning and inner displacements and each slab's far face, which DFT holds as they are. r²SCAN+rVV10 in our DFT code (PAW, 480 eV, dipole correction) relaxed up to 6 Å on each side of the interface, and the same atoms of each slab alone, for up to three pairs of endings. The values are those of the pair with the highest work of separation less the cost of its two cuts, which is the potential's less what the bare slabs gain in DFT. Band edges are those of the unstrained bulk crystals in HSE06, plus any spin–orbit shift, lined up by the atoms' potentials in each slab's middle, and followed to the interface along any field there. The spin–orbit shifts of BiOCl are HSE06's own, on that build. They're how far the whole zone's edges move, against the mean potential, when the coupling is turned on. The spin–orbit shifts of WS₂ are from r²SCAN in VASP.", "check_against_measurements": {"summary": "The valence offsets were compared with published measurements on 103 pairs, whatever face was measured, and the conduction offsets on 40, many of them derived from measured gaps. They were 0.91 and 0.93 eV off (root mean square). Half of the valence offsets were within 0.38 eV, but 19 missed by over 1 eV, and the worst by 3.9 eV. Sorted afterwards, those with a face that is said to be made neutral by a partly filled plane, or with a warning of a field, did no better than predicting no change, and those with a gap of over 6 eV were about 1.2 eV off. The work and the dipole are unchecked. About a fifth of the library was added after this comparison: most of its magnets, ordered alloys and semimetals, every crystal of over 24 atoms, and those with Pr, Nd or a noble gas.", "properties": {"valence offset": {"bar": "missed, with a mean error in a change of 0.92 eV, against a bar of 0.35 and 1.76 for predicting no change", "least_change_taken_as_resolved": "0.95 eV"}, "conduction offset": {"bar": "missed, with a mean error in a change of 0.70 eV, against a bar of 0.35 and 1.42 for predicting no change", "least_change_taken_as_resolved": "0.95 eV"}}}, "warnings": ["Nothing tests how far the two crystals would react in time, or whether this interface could be grown. Other faces, endings or oxygen contents can give very different values."], "caution": "Some of these results are doubtful; see the notes after them.", "substrate": {"formula": "WS2", "space_group": "P6_3/mmc", "lattice_lengths_A": [3.167, 3.167, 12.419], "face": "(0001)", "cells_in_the_ending": 1, "outer_planes_before_relaxing": "S, W at 1.6 Å", "on_the_relaxed_bare_face": "each element's outermost atom lies at a depth of 0.0 Å for S and 1.6 Å for W", "hse06_gap_eV": 1.5, "r2scan_rvv10_gap_without_spin_orbit_coupling_eV": 1.11, "spin_orbit_coupling_included": true, "bare_ionisation_energy_eV": 5.46, "bare_electron_affinity_eV": 3.96}, "film": {"formula": "BiOCl", "space_group": "P4/nmm", "lattice_lengths_A": [3.893, 3.893, 7.352], "face": "(001)", "cells_in_the_ending": 1, "outer_planes_before_relaxing": "Cl, Bi at 1.3 Å, O₂ at 2.6 Å", "on_the_relaxed_bare_face": "each element's outermost atom lies at a depth of 0.0 Å for Cl, 1.4 Å for Bi and 2.7 Å for O", "note": "The lattice lengths are the unstrained crystal's, and the bare levels the strained film's.", "hse06_gap_eV": 3.24, "r2scan_rvv10_gap_without_spin_orbit_coupling_eV": 3.0, "spin_orbit_coupling_included": true, "bare_ionisation_energy_eV": 8.17, "bare_electron_affinity_eV": 4.93}, "fit": "3 cells of BiOCl(001) on 5 of WS₂(0001), with [110] along [1-100], in 43.4 Å² and 114 atoms; the film is strained by −0.4% and −4.1% in the plane and +3.5% along its normal", "values": {"valence_offset_eV": -2.8, "conduction_offset_eV": -1.06, "work_of_separation_J_per_m2": 0.27, "shortest_distance_across_A": 3.42, "interface_dipole_eV": -0.08, "alignment": "staggered (type II), with the lower conduction edge in BiOCl and the higher valence edge in WS₂"}, "standard_errors": {}, "definitions": {"valence_offset_eV": "The film's valence edge less the substrate's.", "conduction_offset_eV": "The film's conduction edge less the substrate's.", "work_of_separation_J_per_m2": "The energy to part the interface into two relaxed slabs, with the film still strained.", "shortest_distance_across_A": "The shortest distance between an atom of the substrate and one of the film.", "interface_dipole_eV": "How far joining raises the film's levels against the substrate's, from where a common vacuum level puts them."}, "search": ["the learned potential PET-MAD, with D3's dispersion, relaxed 32 placings, and has a work of separation of 0.29 J/m² for this one", "WS₂ ends, before relaxing and in one cell of its face, in S, W at 1.6 Å", "BiOCl ends, before relaxing and in one cell of its face, in Cl, Bi at 1.3 Å, O₂ at 2.6 Å"], "other_endings": [], "bonding": "shortest distance across 3.42 Å (Cl–S, the film's atom first); contacts within 1.17 times their covalent radii and 0.7 Å of both atoms' shortest: none", "structure": {"cell_A": [[0.0, 5.486, 0.0], [-7.919, -2.743, 0.0], [0.0, 0.0, 60.48]], "symbols": "S W S S W S S W S S W S S W S S W S S W S S W S S W S S W S S W S S W S S W S S W S S W S S W S S W S S W S S W S S W S Cl Bi O O Bi Cl Cl Bi O O Bi Cl Cl Bi O O Bi Cl Cl Bi O O Bi Cl Cl Bi O O Bi Cl Cl Bi O O Bi Cl Cl Bi O O Bi Cl Cl Bi O O Bi Cl Cl Bi O O Bi Cl", "substrate_atoms": 60, "positions_from_the_learned_potential_A": [[-4.75, 0.91, 7.56], [-6.34, 1.83, 9.12], [-4.75, 0.91, 10.69], [-6.33, 1.83, 13.74], [-4.75, 0.91, 15.3], [-6.33, 1.83, 16.86], [-4.75, 0.91, 19.95], [-6.33, 1.83, 21.51], [-4.75, 0.91, 23.07], [-6.33, 1.82, 26.12], [-4.75, 0.9, 27.69], [-6.34, 1.81, 29.25], [-1.58, 0.91, 7.56], [-3.17, 1.83, 9.12], [-1.58, 0.91, 10.69], [-3.17, 1.83, 13.74], [-1.58, 0.91, 15.3], [-3.17, 1.83, 16.86], [-1.58, 0.91, 19.95], [-3.17, 1.83, 21.51], [-1.58, 0.91, 23.07], [-3.16, 1.82, 26.12], [-1.58, 0.9, 27.69], [-3.17, 1.82, 29.25], [-3.17, 3.66, 7.56], [-4.75, -0.92, 9.12], [-3.17, 3.66, 10.69], [-4.75, -0.91, 13.74], [-3.17, 3.66, 15.3], [-4.75, -0.91, 16.86], [-3.17, 3.66, 19.95], [-4.75, -0.91, 21.51], [-3.17, 3.66, 23.07], [-4.75, -0.93, 26.12], [-3.17, 3.65, 27.69], [-4.75, -0.92, 29.25], [-6.33, -1.83, 7.56], [-0.0, 1.83, 9.12], [-6.33, -1.83, 10.69], [-0.0, 1.83, 13.74], [-6.33, -1.83, 15.3], [-0.0, 1.83, 16.86], [-6.33, -1.83, 19.95], [-0.0, 1.83, 21.51], [-6.33, -1.83, 23.07], [-7.91, -0.93, 26.12], [-6.33, -1.84, 27.69], [-7.92, -0.94, 29.25], [-7.92, 0.91, 7.56], [-1.58, 4.57, 9.12], [-7.92, 0.91, 10.69], [-1.58, 4.57, 13.74], [-0.0, 3.66, 15.3], [-1.58, 4.57, 16.86], [-0.0, 3.66, 19.95], [-1.58, 4.57, 21.51], [-0.0, 3.66, 23.07], [-1.58, 4.56, 26.12], [-7.92, 0.9, 27.69], [-1.58, 4.55, 29.25], [-2.56, 3.11, 52.92], [-7.84, 0.36, 51.5], [-1.24, 1.73, 50.22], [-1.24, 4.48, 50.22], [-2.56, 3.11, 48.93], [-7.83, 0.36, 47.55], [-2.55, 3.1, 45.28], [-7.83, 0.36, 43.9], [-1.24, 1.73, 42.61], [-1.24, 4.47, 42.61], [-2.56, 3.1, 41.32], [-7.83, 0.36, 39.94], [-2.55, 3.1, 37.67], [-7.84, 0.36, 36.31], [-1.24, 1.74, 35.02], [-1.24, 4.48, 35.02], [-2.56, 3.1, 33.74], [-7.83, 0.4, 32.33], [-7.84, -2.38, 52.92], [-5.2, 3.1, 51.5], [-6.52, 1.73, 50.22], [-6.52, -1.01, 50.22], [-7.84, -2.38, 48.93], [-5.19, 3.1, 47.55], [-7.83, -2.39, 45.28], [-5.19, 3.1, 43.9], [-6.52, 1.73, 42.61], [-6.52, -1.02, 42.61], [-7.84, -2.38, 41.32], [-5.19, 3.1, 39.94], [-7.83, -2.39, 37.67], [-5.2, 3.11, 36.31], [-6.52, 1.74, 35.02], [-6.51, -1.01, 35.02], [-7.83, -2.38, 33.75], [-5.19, 3.09, 32.32], [-5.2, 0.36, 52.92], [-2.56, 0.36, 51.5], [-3.88, -1.01, 50.22], [-3.88, 1.73, 50.22], [-5.2, 0.36, 48.93], [-2.56, 0.36, 47.55], [-5.19, 0.36, 45.28], [-2.55, 0.36, 43.9], [-3.88, -1.01, 42.61], [-3.88, 1.73, 42.61], [-5.2, 0.36, 41.32], [-2.56, 0.36, 39.94], [-5.19, 0.36, 37.67], [-2.56, 0.36, 36.31], [-3.88, -1.01, 35.02], [-3.88, 1.73, 35.02], [-5.19, 0.36, 33.74], [-2.55, 0.36, 32.32]], "relaxed_positions_A": [[-4.75, 0.91, 7.56], [-6.34, 1.83, 9.12], [-4.75, 0.91, 10.69], [-6.33, 1.83, 13.74], [-4.75, 0.91, 15.3], [-6.33, 1.83, 16.86], [-4.75, 0.91, 19.95], [-6.33, 1.83, 21.51], [-4.75, 0.91, 23.07], [-6.33, 1.81, 26.14], [-4.75, 0.9, 27.7], [-6.34, 1.8, 29.26], [-1.58, 0.91, 7.56], [-3.17, 1.83, 9.12], [-1.58, 0.91, 10.69], [-3.17, 1.83, 13.74], [-1.58, 0.91, 15.3], [-3.17, 1.83, 16.86], [-1.58, 0.91, 19.95], [-3.17, 1.83, 21.51], [-1.58, 0.91, 23.07], [-3.16, 1.81, 26.14], [-1.58, 0.89, 27.7], [-3.17, 1.82, 29.26], [-3.17, 3.66, 7.56], [-4.75, -0.92, 9.12], [-3.17, 3.66, 10.69], [-4.75, -0.91, 13.74], [-3.17, 3.66, 15.3], [-4.75, -0.91, 16.86], [-3.17, 3.66, 19.95], [-4.75, -0.91, 21.51], [-3.17, 3.66, 23.07], [-4.75, -0.93, 26.14], [-3.17, 3.64, 27.7], [-4.75, -0.93, 29.26], [-6.33, -1.83, 7.56], [-0.0, 1.83, 9.12], [-6.33, -1.83, 10.69], [0.0, 1.83, 13.74], [-6.33, -1.83, 15.3], [0.0, 1.83, 16.86], [-6.33, -1.83, 19.95], [0.0, 1.83, 21.51], [-6.33, -1.83, 23.07], [-7.92, -0.94, 26.14], [-6.33, -1.85, 27.7], [-7.92, -0.95, 29.26], [-7.92, 0.91, 7.56], [-1.58, 4.57, 9.12], [-7.92, 0.91, 10.69], [-1.58, 4.57, 13.74], [0.0, 3.66, 15.3], [-1.58, 4.57, 16.86], [0.0, 3.66, 19.95], [-1.58, 4.57, 21.51], [0.0, 3.66, 23.07], [-1.58, 4.55, 26.14], [-7.92, 0.89, 27.7], [-1.58, 4.55, 29.26], [-2.56, 3.12, 52.98], [-7.84, 0.38, 51.56], [-1.24, 1.75, 50.27], [-1.24, 4.49, 50.27], [-2.56, 3.13, 48.99], [-7.84, 0.38, 47.61], [-2.56, 3.12, 45.34], [-7.84, 0.38, 43.96], [-1.24, 1.75, 42.67], [-1.24, 4.49, 42.67], [-2.56, 3.12, 41.38], [-7.84, 0.38, 40.0], [-2.56, 3.12, 37.73], [-7.84, 0.37, 36.35], [-1.24, 1.75, 35.07], [-1.23, 4.49, 35.06], [-2.56, 3.12, 33.79], [-7.84, 0.41, 32.4], [-7.84, -2.36, 52.98], [-5.2, 3.12, 51.56], [-6.52, 1.75, 50.27], [-6.52, -0.99, 50.27], [-7.84, -2.36, 48.99], [-5.2, 3.12, 47.61], [-7.84, -2.37, 45.34], [-5.2, 3.12, 43.96], [-6.52, 1.75, 42.67], [-6.52, -1.0, 42.67], [-7.84, -2.37, 41.38], [-5.2, 3.12, 40.0], [-7.84, -2.37, 37.73], [-5.2, 3.12, 36.35], [-6.52, 1.75, 35.06], [-6.51, -1.0, 35.07], [-7.83, -2.37, 33.78], [-5.19, 3.1, 32.39], [-5.2, 0.38, 52.98], [-2.56, 0.38, 51.56], [-3.88, -0.99, 50.27], [-3.88, 1.75, 50.27], [-5.2, 0.38, 48.99], [-2.56, 0.38, 47.61], [-5.2, 0.37, 45.34], [-2.56, 0.38, 43.96], [-3.88, -1.0, 42.67], [-3.88, 1.75, 42.67], [-5.2, 0.38, 41.38], [-2.56, 0.38, 40.0], [-5.2, 0.37, 37.73], [-2.56, 0.37, 36.35], [-3.87, -1.0, 35.07], [-3.88, 1.74, 35.07], [-5.2, 0.38, 33.79], [-2.56, 0.37, 32.39]], "largest_force_eV_per_A": 0.041}, "notes_on_the_results": {"warnings": ["The comparison with measurements had no search of the whole zone, and took every spin–orbit shift from r²SCAN, so it doesn't test how the edges of BiOCl are found here."]}, "run_times": ["structure search with the learned potential PET-MAD and D3 (114 atoms): 157 s on 16 vCPUs (AMD EPYC).", "r²SCAN+rVV10 potentials and edges of a bulk crystal in our DFT code, 2 runs (6 atoms): 4 to 7 s each on 16 vCPUs (AMD EPYC).", "HSE06 band edges of a bulk crystal in our DFT code, 2 runs (6 atoms): 6 to 10 s each on 16 vCPUs (AMD EPYC).", "r²SCAN+rVV10 relaxation of a slab in our DFT code, 3 runs (54 to 114 atoms): 55 to 443 s each on 16 vCPUs (Intel Xeon).", "r²SCAN+rVV10 single point of a slab in our DFT code, 3 runs (54 to 114 atoms): 32 to 221 s each on 16 vCPUs (Intel Xeon).", "HSE06 band edges of WS₂, at listed points and over the zone, in our DFT code (6 atoms): 9 s on 16 vCPUs (AMD EPYC).", "HSE06 band edges of BiOCl, at listed points and over the zone, in our DFT code (6 atoms): 12 s on 16 vCPUs (AMD EPYC).", "HSE06 band edges of BiOCl over the zone, without and with spin–orbit coupling, each started from r²SCAN, in our DFT code (6 atoms): 32 s on 16 vCPUs (Intel Xeon)."]}